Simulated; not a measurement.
{"series": "Pairs of Si on a site of In with a defect on a site of Ga in In0.5Ga0.5As ordered in (001) planes, at the charge 0", "what_changes": "the partner", "about": "These values are gathered from the members' own records, and the series may have further members that aren't given here. A pair of members is compared in the methods that have both. The methods disagree on it if two put it in opposite orders, each by more than any stated margin, and it's otherwise too close to tell if one is within that margin. Signs are counted likewise. A percentage is null where the mean size is within the margin. Agreement between methods doesn't show that they're right.", "quantities": [{"quantity": "the relaxation volume, in Å³", "methods_and_checks": ["Plane-wave PAW DFT, from supercells' stresses, with each method on its own lattice. Against measurements, and as a share of their mean size, HSE06 missed the volumes of 12 dopants in Si, Ge, GaAs and diamond by 20% on average, the pressure shifts of 16 levels in Si, Ge, GaAs and InP by 19%, and the traceless dipoles of 6 defects in Si and diamond by 26%, with every clear sign right. Most of those levels' shifts are largely the band's own. No other host was checked, and so no oxide or nitride."], "members": [{"member": "Be on a site of Ga", "HSE06": -29.1, "DD-r²SCAN": -27.7, "r²SCAN": -28.1}, {"member": "Zn on a site of Ga", "HSE06": -15.7, "DD-r²SCAN": -15.7, "r²SCAN": -16.1}, {"member": "a vacancy of Ga", "HSE06": -22.0, "DD-r²SCAN": -25.7}], "agreement": {"margin": 0.7, "all methods": {"on_each_member's_sign": {"agree": 3, "disagree": 0}, "on_each_pair's_order": {"agree": 3, "disagree": 0}}, "DD-r²SCAN against HSE06": {"on_each_member's_sign": {"agree": 3, "disagree": 0}, "on_each_pair's_order": {"agree": 3, "disagree": 0}, "mean_difference": -0.767, "mean_absolute_difference_as_percent_of_the_mean_size": 7.6, "mean_absolute_difference_in_changes_between_members_as_percent_of_their_mean_size": 38.1}, "r²SCAN against HSE06": {"on_each_member's_sign": {"agree": 2, "disagree": 0}, "on_each_pair's_order": {"agree": 1, "disagree": 0}, "mean_difference": 0.3, "mean_absolute_difference_as_percent_of_the_mean_size": 3.1, "mean_absolute_difference_in_changes_between_members_as_percent_of_their_mean_size": 10.4}}}]}